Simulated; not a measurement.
{"formula": "MgIrCl6", "space_group": "C2", "property": "Bader charges", "method": {"name": "r²SCAN+rVV10, with Bader's analysis of the density", "program": "our DFT code", "known_error": "In our tests on over 100 crystals, our DFT code's and VASP's mean charges of an element differed by 0.01 e in the median, and by about 0.3 e at most, in perchlorates, where our DFT code's match a calculation with all the electrons."}, "notes": ["A Bader charge is not an oxidation state: in a salt it's usually smaller, and in an alloy it also counts how the atoms share the space.", "Our own script averages the atoms' charges, and gives any maximum of the density on a bond between two like atoms of a non-metal or metalloid to those atoms.", "Electrons between the atoms, as in an electride, count as an atom's unless the density has a maximum there.", "The values leave out spin–orbit coupling.", "The remaining notes are on the crystal's structure and ground state.", "The ground state's two gaps alone don't show whether spin–orbit coupling has inverted the bands.", "Without a U, r²SCAN+rVV10 can turn an insulating oxide or halide with moments into a metal.", "The magnetic orders were compared without spin–orbit coupling, which is strong on Ir, and can change which is lowest.", "r²SCAN+rVV10 can give a metal moments that are too large, or that the real one lacks, and can choose the wrong order."], "caution": "The crystal's structure or ground state is in some doubt; see the notes after the results.", "values": {"mean_charges_e": {"Mg": 1.73, "Ir": 1.22, "Cl": -0.49}, "mean_basin_volumes_Å3": {"Mg": 5.4, "Ir": 14.0, "Cl": 27.2}}, "structure": {"cell": {"a": 6.1, "b": 10.584, "c": 6.014, "beta": 109.66}, "sites": [["Mg", "2a", 0, 0, 0], ["Ir", "2a", 0, 0.3318, 0], ["Cl", "4c", 0.2288, 0.1751, 0.2405], ["Cl", "4c", 0.2341, 0.3345, 0.7653], ["Cl", "4c", 0.2383, 0.4862, 0.2385]], "relaxed_in": "r²SCAN+rVV10", "starting_structure": "a guess, made by putting other elements into another crystal's structure, and relaxing or resizing it with learned potentials"}, "ground_state": {"method": "r²SCAN+rVV10", "program": "our DFT code", "energy_above_hull_meV_per_atom": 0, "magnetic_order": "ferromagnetic", "kind_of_order_is_decided_in_this_method": false}, "notes_on_the_results": {"notes": ["The remaining notes are on the crystal's structure and ground state.", "The magnetic order is undecided, since the lowest states are too close to rank with confidence."]}, "run_times": {"this_property": ["Our DFT code, r²SCAN+rVV10 single point with Bader charges (8 atoms, 8×8×8 k-mesh, spin-polarised): 1.7 min on 16 vCPUs (Intel Xeon)."]}}